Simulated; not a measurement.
{"formula": "GeAs2O4", "space_group": "P2_1/c", "property": "effective masses", "method": {"name": "r²SCAN without spin–orbit coupling or phonons, as the bare bands' conductivity masses, averaged over each edge's carriers at 300 K", "program": "The DFT code and BoltzTraP2 26.3.1", "known_error": "In our tests against HSE06 with spin–orbit coupling, r²SCAN's mean masses were 8% off for the electrons of 12 semiconductors and 13% off for the holes of nine, which were mostly too light."}, "notes": ["A carrier's mass is the harmonic mean over directions.", "The distance to the next band is the least at one k-point, among the states within 0.1 eV of the edge.", "Coordinates of k are in the reciprocal axes of the conventional cell.", "The remaining notes are on the crystal's structure and ground state.", "The gap in r²SCAN is typically 20 to 30% too narrow, by our tests."], "structure": {"cell": {"a": 6.948, "b": 11.802, "c": 5.835, "beta": 110.27}, "sites": [["Ge", "4e", 0.0034, 0.1766, 0.4376], ["As", "4e", 0.2713, 0.5867, 0.7144], ["As", "4e", 0.3775, 0.1403, -0.0005], ["O", "4e", 0.1661, 0.703, 0.5212], ["O", "4e", 0.1737, 0.2269, 0.8097], ["O", "4e", 0.2173, 0.0172, 0.972], ["O", "4e", 0.4613, 0.1056, 0.7471]], "relaxed_in": "r²SCAN", "starting_structure": "a guess, made by putting other elements into another crystal's structure, and relaxing or resizing it with learned potentials"}, "values": {"electron_mass_mₑ": 1.2, "electron_masses_by_direction_mₑ": {"at 7° from c": 0.73, "at 7° from the normal to the bc plane": 1.4, "along b": 2.1}, "electron_density_of_states_mass_mₑ": 2.2, "effective_density_of_conduction_states_at_300_K_per_cm3": 8e+19, "conduction_bottom_at": "zone-boundary point k = (0, 0.5, 0.5)", "distance_to_the_next_conduction_band_eV": 0.0, "hole_mass_mₑ": 2.1, "hole_masses_by_direction_mₑ": {"at 4° from c": 1.1, "along b": 2.9, "at 4° from the normal to the bc plane": 7.7}, "hole_density_of_states_mass_mₑ": 4.3, "effective_density_of_valence_states_at_300_K_per_cm3": 2.2e+20, "valence_top_at": "zone-boundary point k = (0.5, 0, 0)", "distance_to_the_next_valence_band_eV": 0.0}, "ground_state": {"method": "r²SCAN", "program": "dft", "energy_above_hull_meV_per_atom": 147, "magnetic_order": "none"}, "notes_on_the_results": {"notes": ["Two bands meet at the conduction bottom, to within 5 meV."]}, "run_times": {"this_property": ["r²SCAN single point with band energies, 6 runs (28 atoms, 24 k-points): from 10 s (bands at 44 k-points) to 45 s (bands at 320 k-points) on 16 vCPUs, summing to 3.1 min.", "r²SCAN single point with band energies (28 atoms, 24 k-points, bands at 2 k-points): 16 s on 4 vCPUs (AMD EPYC).", "BoltzTraP2, band interpolation and Boltzmann transport (28 atoms, 5 bands, 565 irreducible k-points): 21 s on 4 vCPUs (AMD EPYC).", "Together these used 52 vCPU-minutes."]}}